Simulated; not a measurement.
{"film": "amorphous In–Zn oxide (In:Zn = 1:2)", "defect": "an oxygen vacancy", "series": "Oxygen vacancies in amorphous In–Zn oxide (In:Zn = 1:2), from site to site", "method": "Plane-wave PAW DFT in our DFT code, at the one k-point (¼, ¼, ¼) and at the film's own fixed lattice. r²SCAN found the structures, with the middle of a smooth cutoff at 330 eV in the searches and then at 540 eV. HSE06, DD-PBE0 and HISS are single points at those structures, at 510 eV. DD-PBE0 has 1/ε∞ = 0.249 of exact exchange, by the film's calculated ε∞, and HISS is a double range-separated hybrid. An even number of electrons was relaxed without spin, and then tested for a lower magnetic state in r²SCAN, but in the hybrids only at saddles with a narrow gap. \"HSE06, relaxed\" is no single point, but has each structure converged again in HSE06. At each charge DFT relaxed starting structures about the site, and for a full shell that stayed there a learned potential proposed more. The lowest form at the site was taken, which needn't be the lowest in the cell. Where hops were searched, it then settled, step by step, into any lower minimum that it reaches with its electrons kept, either over less than 0.2 eV or, if that minimum is no hop away, by a way no higher than its lowest hop. Values are for the settled form unless they say otherwise. A vacancy lies at that O site of the perfect film which is left over when all O are matched to those by the least movement, so it can move while trapped electrons stay on some of the same metals. An ionised one often settles at another site, and its main level then includes that move. Annealing, which wasn't done, would let an ionised one find lower sites and the glass close up further about it, and so raise its levels. A hop moves an O or H by over 1.5 Å to another site, or changes what an H is bonded to. It keeps any trapped electrons at every minimum and saddle on its way, and in r²SCAN has a barrier back of at least 0.15 eV. Its barrier is r²SCAN's highest saddle over the start, with no zero-point energy or correction for images. Where it has several, those within 0.1 eV of that one were tested too, and some lower ones, as where its prefactor is large. Its rate adds the waiting time over any of them that lengthens the wait by a quarter or more in some method. An untested one may still be the slowest. A rate is along that one way, and counts no time in any minimum but the start. A hop's end may fall further. A single hop may be undone, so these aren't the activation energies of diffusion. Climbing-image nudged elastic bands (NEBs) ran towards the likeliest neighbouring minima. A saddle was sought at each hump, and any that converged was relaxed down both sides, until saddles, or NEBs with no hump, joined the two ends, or a few rounds had run. The lowest hops found are given, with each sort of end in turn. Rates are from harmonic transition-state theory with quantum modes and no thermal expansion, times Skodje and Truhlar's tunnelling factor for a parabolic barrier. A prefactor is one saddle's rate divided by exp(−barrier/kT), so it includes the zero-point energy, which the barrier leaves out. Every method's rate has r²SCAN's prefactor, in which any other mode within 15 cm⁻¹ of zero counts as 15. The modes are the whole cell's, at the lower cutoff. Structures and charges are r²SCAN's. In, Ga and Zn count as bonded to O within 2.65, 2.35 and 2.5 Å, and to H within 2.45, 2.2 and 2.25. A bond to O is broken or made if it passes that by 0.15 Å on both sides. Coordinates are in Å from the O, the vacant site, the H or the middle of two H.", "film's_making": "The film is modelled by 7 cubic, periodic and stoichiometric cells of 156 atoms, with no surface and no hydrogen of their own. A learned potential cooled each from a melt, at 10 K/ps from 1,900 to 700 K, at no pressure. 1 more of this film's cells was dropped for beginning to crystallise. r²SCAN relaxed the cells to zero pressure, though a cube keeps a shear stress of about 1 GPa, and aged them: it put a vacancy (neutral, and +2) or a proton at each O, or a hydride beside each metal atom, relaxed, undid that and relaxed again, and kept any form that was over 0.04 eV lower with no O–O or metal–metal bond. A wider search can still find lower ones. A sputtered or ALD film isn't made so, and its structure may differ.", "known_errors": "At 34 sites r²SCAN's search was repeated with twice the effort and another seed. Of their 50 lowest barriers, 37 stayed within 0.05 eV. The rest moved by a median of 24%, and three several-fold, mostly as the defect began in another form. At the full cutoff and with opposite finite differences, 12 hops' r²SCAN prefactors moved by 0.08 of a decade (root mean square; 20%), but the harmonic approximation itself wasn't tested. Converged again in cells eight times as large, in r²SCAN at the lower cutoff, 61 barriers moved by 0.10 eV (root mean square; 12% of their mean), and most where the defect rearranges the film widely. Nine more had saddles whose filled level lay over r²SCAN's conduction edge or within 0.3 eV of it, and at least four of those ionised. Even with their electrons kept at the defect, the nine fell by 25% on average (17% in HSE06 at those structures), and two by over 75%. At the same structures, 31 r²SCAN barriers differed in VASP by 0.05 eV (root mean square; 6%). Against the RPA at the same structures, 36 barriers of defects with H were on average 12% lower in r²SCAN, and 7 to 8% in HSE06 and DD-PBE0, while HISS's scattered by 12%. For 24 of bare vacancies, the root mean square difference was 5% in HSE06 and DD-PBE0, 10% in r²SCAN and 14% in HISS. ", "lab_check": "We found no measured barrier or rate that is known to be this defect's, so these values are unchecked. Models of films' anneals and transistors' drift that were built on like calculations have missed their tests against measurements.", "cell": {"atoms": "In24 Zn48 O84", "side_Å": 12.46, "film's_density_g/cm³": 6.17}, "site": "cell 1, site 131 (In2Zn3), an O that was chosen at random, apart from its cell's others", "charges": [{"charge": "+2", "start": {"vacant_O_site_in_the_perfect_film,_which_isn't_the_chosen_one": {"its_metals_(and_how_many_O_each_has)": "Zn at 2.05 Å (4 O), In at 2.19 Å (5 O), In at 2.22 Å (6 O), In at 2.30 Å (5 O), Zn at 2.33 Å (5 O)", "Bader_charge_e": -1.3, "electron's_potential_energy_over_the_mean_at_O_eV": 0.23}}, "search": "21 relaxations at neighbouring places, 32 NEBs and 34 saddles", "hops": [{"hop": "the vacancy moves", "saddles_on_the_way": 1, "film's_change": {"furthest_move": "O by 1.57 Å", "move_over_0.5_Å": "3 O and 2 Zn", "bonds_broken": "3 Zn–O", "bonds_made": "1 In–O and 2 Zn–O"}, "saddle": {"its_unstable_mode_moves_most": "O", "moving_O's_metals": "Zn at 1.90 Å (4 O), Zn at 1.92 Å (4 O), In at 2.04 Å (5 O)", "atoms_within_3.5_Å_of_the_moving_O_xyz": "O 0.00 0.00 0.00; Zn -1.81 -0.09 0.57; Zn -0.03 1.77 -0.73; In 1.92 -0.69 0.01; O -2.57 1.07 -1.06; O -1.77 0.39 2.48; O 1.36 -2.72 0.43; O 1.75 2.58 -0.23; O 2.55 0.10 -1.88; O -0.17 1.83 -2.69; O 3.09 0.72 1.06; O 1.71 -0.93 2.73; In 0.10 0.16 3.41; Zn -0.94 -2.13 -2.52; O -3.08 -1.51 0.16", "imaginary_wavenumber_cm⁻¹": 69}, "end": {"metals_about_the_emptied_site": "InZn2"}, "end_over_the_start_eV": {"r²SCAN": 0.14, "HSE06": 0.18, "DD-PBE0": 0.18, "HISS": 0.04, "HSE06, relaxed": 0.19}, "barrier_eV": {"r²SCAN": 0.36, "HSE06": 0.33, "DD-PBE0": 0.33, "HISS": 0.18, "HSE06, relaxed": 0.33}, "barrier's_range_across_methods": {"eV": 0.18, "percent_of_their_mean": 58}, "repeats": [{"method": "Exact exchange with RPA correlation in our DFT code, on r²SCAN's orbitals, with a screening cutoff of 200 eV and at the same k-point and structures. The program warns of so coarse a mesh, but in one InGaZnO₄ cell a 2×2×2 one moved a level and two barriers by under 0.01 eV (about 1% of a barrier).", "barrier_eV": 0.38}], "zero-point_change_eV": 0.04, "rates": {"100 °C": {"prefactor_THz": 1.1, "log10_of_the_rate_per_second": {"r²SCAN": 7.1, "HSE06": 7.6, "DD-PBE0": 7.6, "HISS": 9.6, "HSE06, relaxed": 7.5}, "range_in_decades": 2.4}, "250 °C": {"prefactor_THz": 1.4, "log10_of_the_rate_per_second": {"r²SCAN": 8.6, "HSE06": 9.0, "DD-PBE0": 9.0, "HISS": 10.4, "HSE06, relaxed": 8.9}, "range_in_decades": 1.7}, "400 °C": {"prefactor_THz": 1.5, "log10_of_the_rate_per_second": {"r²SCAN": 9.5, "HSE06": 9.7, "DD-PBE0": 9.7, "HISS": 10.8, "HSE06, relaxed": 9.7}, "range_in_decades": 1.3}}}, {"hop": "the vacancy moves", "saddles_on_the_way": 1, "film's_change": {"furthest_move": "O by 2.17 Å", "move_over_0.5_Å": "2 O", "bonds_broken": "1 In–O and 1 Zn–O", "bonds_made": "3 In–O"}, "saddle": {"its_unstable_mode_moves_most": "O", "moving_O's_metals": "Zn at 1.90 Å (5 O), In at 2.04 Å (5 O), In at 2.29 Å (5 O)", "atoms_within_3.5_Å_of_the_moving_O_xyz": "O 0.00 0.00 0.00; Zn -1.61 -0.11 -1.00; In 1.00 0.61 1.67; In 0.65 -2.19 -0.19; O 2.17 -1.02 0.83; O -2.14 1.77 -0.25; In -0.28 2.79 -0.22; O -1.34 -2.33 -0.93; Zn 2.85 -0.30 -0.83; O 1.55 -1.61 -2.06; O -0.33 2.42 1.89; O -1.30 0.08 -2.94; Zn -2.76 -2.06 0.38; Zn 0.49 -0.59 -3.39", "imaginary_wavenumber_cm⁻¹": 92}, "end": {"metals_about_the_emptied_site": "In2Zn2"}, "end_over_the_start_eV": {"r²SCAN": 0.08, "HSE06": 0.17, "DD-PBE0": 0.17, "HISS": 0.22, "HSE06, relaxed": 0.17}, "barrier_eV": {"r²SCAN": 0.47, "HSE06": 0.51, "DD-PBE0": 0.51, "HISS": 0.55, "HSE06, relaxed": 0.51}, "barrier's_range_across_methods": {"eV": 0.07, "percent_of_their_mean": 14}, "zero-point_change_eV": -0.02, "rates": {"100 °C": {"prefactor_THz": 29.0, "log10_of_the_rate_per_second": {"r²SCAN": 7.1, "HSE06": 6.6, "DD-PBE0": 6.6, "HISS": 6.1, "HSE06, relaxed": 6.6}, "range_in_decades": 1.0}, "250 °C": {"prefactor_THz": 29.0, "log10_of_the_rate_per_second": {"r²SCAN": 8.9, "HSE06": 8.5, "DD-PBE0": 8.5, "HISS": 8.2, "HSE06, relaxed": 8.6}, "range_in_decades": 0.7}, "400 °C": {"prefactor_THz": 29.0, "log10_of_the_rate_per_second": {"r²SCAN": 9.9, "HSE06": 9.6, "DD-PBE0": 9.6, "HISS": 9.4, "HSE06, relaxed": 9.7}, "range_in_decades": 0.5}}}, {"hop": "the vacancy moves", "saddles_on_the_way": 2, "film's_change": {"furthest_move": "O by 2.25 Å", "move_over_0.5_Å": "1 O and 1 Zn", "bonds_broken": "1 In–O and 2 Zn–O", "bonds_made": "1 In–O and 3 Zn–O"}, "saddle": {"its_unstable_mode_moves_most": "O", "moving_O's_metals": "In at 2.05 Å (5 O), In at 2.06 Å (5 O), In at 2.36 Å (5 O), In at 2.56 Å (6 O)", "atoms_within_3.5_Å_of_the_moving_O_xyz": "O 0.00 0.00 0.00; In 0.15 2.02 0.33; In -0.06 -1.15 -1.70; In -1.51 -0.35 1.77; O 0.04 -1.72 1.75; In 2.06 -1.30 0.80; O -0.08 2.05 -1.82; O -0.54 1.46 2.41; O 2.07 -1.81 -1.22; Zn 1.70 1.29 -2.32; O -2.03 -0.80 -2.34; Zn -1.89 1.27 -2.40; O 2.73 0.37 1.86; O -0.44 -3.15 -1.05; Zn -0.79 -3.21 0.83; O -3.36 0.06 0.76", "imaginary_wavenumber_cm⁻¹": 102}, "end": {"metals_about_the_emptied_site": "In3Zn"}, "end_over_the_start_eV": {"r²SCAN": 0.2, "HSE06": 0.29, "DD-PBE0": 0.29, "HISS": 0.45, "HSE06, relaxed": 0.29}, "barrier_eV": {"r²SCAN": 0.73, "HSE06": 0.82, "DD-PBE0": 0.81, "HISS": 0.9, "HSE06, relaxed": 0.82}, "barrier's_range_across_methods": {"eV": 0.17, "percent_of_their_mean": 21}, "zero-point_change_eV": -0.04, "rates": {"100 °C": {"prefactor_THz": 66.0, "log10_of_the_rate_per_second": {"r²SCAN": 4.0, "HSE06": 2.8, "DD-PBE0": 2.9, "HISS": 1.6, "HSE06, relaxed": 2.8}, "range_in_decades": 2.3}, "250 °C": {"prefactor_THz": 60.0, "log10_of_the_rate_per_second": {"r²SCAN": 6.7, "HSE06": 5.9, "DD-PBE0": 6.0, "HISS": 5.1, "HSE06, relaxed": 5.9}, "range_in_decades": 1.7}, "400 °C": {"prefactor_THz": 57.0, "log10_of_the_rate_per_second": {"r²SCAN": 8.3, "HSE06": 7.7, "DD-PBE0": 7.7, "HISS": 7.0, "HSE06, relaxed": 7.6}, "range_in_decades": 1.3}}}]}, {"charge": "0", "start": {"vacant_O_site_in_the_perfect_film": {"its_metals_(and_how_many_O_each_has)": "Zn at 2.11 Å (4 O), Zn at 2.13 Å (4 O), Zn at 2.18 Å (5 O), In at 2.19 Å (6 O), In at 2.25 Å (6 O)", "Bader_charge_e": -1.31, "electron's_potential_energy_over_the_mean_at_O_eV": -0.02}, "trapped_electrons": {"of_the_highest_filled_level": "In with 5 O has 17% (and gains 0.66 e), Zn with 3 O has 13% (and gains 0.30 e)", "closest_of_those_metals": "In–Zn at 2.83 Å, against 3.24 in the perfect film"}}, "search": "13 relaxations at neighbouring places, 14 NEBs and 21 saddles", "ionising": "It can give electrons to the conduction band. In r²SCAN the lowest such way found has its top 0.06 eV over the start. That is only an upper bound, and has no rate, since the band lies well over its true edge at this k-point.", "hops": "None with a converged saddle and its electrons trapped all the way was found within about 3.5 eV, which doesn't show that there is none."}], "note_on_the_runs": "A run of rough relaxations has up to four, with the time of all and the steps of the longest.", "run_times": ["rough r²SCAN relaxations of a search, in our DFT code, 11 runs (155 atoms): 25 to 328 s each on 8 vCPUs (AMD EPYC).", "rough r²SCAN bands, with their saddles and descents, in our DFT code, 46 runs (155 atoms): 99 to 1,061 s each on 8 vCPUs (AMD EPYC).", "r²SCAN saddle search and single point, in our DFT code, 3 runs (155 atoms): 149 to 248 s each on 8 vCPUs (AMD EPYC).", "single points in HSE06, DD-PBE0, HISS, with the search for lower states, in our DFT code, 6 runs (155 atoms): 33 to 42 s each on one H200.", "HSE06 saddle search and single point, in our DFT code, 3 runs (155 atoms): 23 to 25 s each on one H200.", "r²SCAN relaxation and single point, in our DFT code, 4 runs (155 atoms): 118 to 172 s each on 8 vCPUs (AMD EPYC).", "HSE06 relaxation and single point, in our DFT code, 3 runs (155 atoms): 17 to 18 s each on one H200.", "the whole cell's rough r²SCAN force constants, by finite differences, in our DFT code, 4 runs (155 atoms): 134 to 146 s each on one H200.", "single point with r²SCAN, then the RPA, in our DFT code, 2 runs (155 atoms): 70 to 71 s each on one H200."]}